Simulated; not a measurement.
{"series": "Adsorption of H2S and the thiols, RSH, on β-Si₃N₄(0001) with 6.0 NH₂ and 6.0 NH per nm²", "what_changes": "the group R", "about": "These values are gathered from the members' own records, and the series may have further members that aren't given here. A pair of members is compared in the methods that have both. The methods disagree on it if two put it in opposite orders, each by more than any stated margin, and it's otherwise too close to tell if one is within that margin. Signs are counted likewise. A percentage is null where the mean size is within the margin. Agreement between methods doesn't show that they're right.", "quantities": [{"quantity": "adsorption energy, in eV", "methods_and_checks": ["Plane-wave PAW DFT, with one adsorbate in a periodic slab's cell. A learned potential proposed the poses, r²SCAN+rVV10 relaxed the best, and the other functionals took its lowest structure, which they relaxed again on metals and left as it was elsewhere, so another form may be lower in them. Each value is for the lowest structure found in which the adsorbate stays whole, counted from the clean slab and the free adsorbate, and is negative for binding. A member that reacted in every start, or in effect in its lowest structure, is missing. Reactions weren't searched for and no barrier was calculated, so a member with no remark on a lower product may be only metastable too. Members can also differ in their cell, as each one's coverage shows, and unlike surfaces in their slab's thickness and in how fully they're ended."], "members": [{"member": "H2S", "note": "0.7 per nm²; hydrogen-bonded; its class is unchecked against measurements", "r²SCAN+rVV10": -0.32, "rev-vdW-DF2": -0.28, "RPBE-D3": -0.33, "HSE06-D3": -0.36, "ωB97M-V": -0.28}, {"member": "MeSH", "note": "0.7 per nm²; no bond to the surface; its class is unchecked against measurements", "r²SCAN+rVV10": -0.36, "rev-vdW-DF2": -0.32, "RPBE-D3": -0.36, "HSE06-D3": -0.39, "ωB97M-V": -0.38}, {"member": "EtSH", "note": "0.7 per nm²; no bond to the surface; its class is unchecked against measurements", "r²SCAN+rVV10": -0.43, "rev-vdW-DF2": -0.38, "RPBE-D3": -0.43, "HSE06-D3": -0.46, "ωB97M-V": -0.45}, {"member": "BuSH", "note": "0.7 per nm²; no bond to the surface; its class is unchecked against measurements", "r²SCAN+rVV10": -0.52, "rev-vdW-DF2": -0.46, "RPBE-D3": -0.54, "HSE06-D3": -0.56, "ωB97M-V": -0.55}, {"member": "HexSH", "note": "0.7 per nm²; no bond to the surface; its class is unchecked against measurements", "r²SCAN+rVV10": -0.64, "rev-vdW-DF2": -0.55, "RPBE-D3": -0.65, "HSE06-D3": -0.69, "ωB97M-V": -0.69}, {"member": "PhSH", "note": "0.7 per nm²; hydrogen-bonded; its class is unchecked against measurements", "r²SCAN+rVV10": -0.56, "rev-vdW-DF2": -0.49, "RPBE-D3": -0.6, "HSE06-D3": -0.64, "ωB97M-V": -0.58}], "agreement": {"margin": 0.05, "all methods": {"on_each_member's_sign": {"agree": 6, "disagree": 0}, "on_each_pair's_order": {"agree": 12, "disagree": 0, "too_close_to_tell": 3}}, "rev-vdW-DF2 against r²SCAN+rVV10": {"on_each_member's_sign": {"agree": 6, "disagree": 0}, "on_each_pair's_order": {"agree": 13, "disagree": 0, "too_close_to_tell": 2}, "mean_difference": 0.0583, "mean_absolute_difference_as_percent_of_the_mean_size": 12.4, "mean_absolute_difference_in_changes_between_members_as_percent_of_their_mean_size": 15.3}, "RPBE-D3 against r²SCAN+rVV10": {"on_each_member's_sign": {"agree": 6, "disagree": 0}, "on_each_pair's_order": {"agree": 12, "disagree": 0, "too_close_to_tell": 3}, "mean_difference": -0.0133, "mean_absolute_difference_as_percent_of_the_mean_size": 2.8, "mean_absolute_difference_in_changes_between_members_as_percent_of_their_mean_size": 11.4}, "HSE06-D3 against r²SCAN+rVV10": {"on_each_member's_sign": {"agree": 6, "disagree": 0}, "on_each_pair's_order": {"agree": 12, "disagree": 0, "too_close_to_tell": 3}, "mean_difference": -0.045, "mean_absolute_difference_as_percent_of_the_mean_size": 9.5, "mean_absolute_difference_in_changes_between_members_as_percent_of_their_mean_size": 13.5}, "ωB97M-V against r²SCAN+rVV10": {"on_each_member's_sign": {"agree": 6, "disagree": 0}, "on_each_pair's_order": {"agree": 13, "disagree": 0, "too_close_to_tell": 2}, "mean_difference": -0.0167, "mean_absolute_difference_as_percent_of_the_mean_size": 6.4, "mean_absolute_difference_in_changes_between_members_as_percent_of_their_mean_size": 21.0}}}]}